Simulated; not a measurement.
{"series": "Cu clusters on α-cristobalite SiO₂(101) with 4.9 NH₂ per nm²", "what_changes": "the number of atoms", "about": "These values are gathered from the members' own records, and the series may have further members that aren't given here. A pair of members is compared in the methods that have both. The methods disagree on it if two put it in opposite orders, each by more than any stated margin, and it's otherwise too close to tell if one is within that margin. Signs are counted likewise. A percentage is null where the mean size is within the margin. Agreement between methods doesn't show that they're right.", "quantities": [{"quantity": "heaped less flat, for the whole cluster (positive if flat is lower), in eV", "methods_and_checks": ["Slab DFT in our DFT code, on the lowest flat and heaped clusters that a search with learned potentials and DFT found. Each semilocal method relaxed those, and any hybrid's or VASP's values are single points. A positive binding is a gain. One that breaks or much stretches a bond of the slab counts as reacted, and is used only where no other was found, or where most clusters react. A cluster is heaped if an atom sits on top of others, or stands over 1.2 Å above one and clearly further from the slab, so an upright one counts. Any other is called flat, and can be tilted, puckered or even three-dimensional. Either may be a saddle. This method missed our own marks against measurements. In r²SCAN+rVV10, dimers' binding on metals had a median error of 47% (0.09 eV; always guessing the measured median gives 34%), too strong in 6 of 14, with the right sign in 10 of 11 changes over 0.1 eV. Lone atoms' binding, nearly all on metals, had a median error of 26% (0.53 eV; always guessing the measured median gives 15%), too strong in 21 of 26, with the right sign in 48 of 62 changes over 0.1 eV. Whether the flat cluster of six is the lower gave the observed wetting in 50 of 59 pairs, and wrongly said 'wets' in 9 and 'does not wet' in 0, while guessing that metals alone are wetted gets 50. No nitride, silica or passivated face was among these. The search can miss a form's lowest cluster, and the slab, its mesh or a sheet's cell can be too small. A search of twice the effort from another seed, on 25 random pairs whose surface mostly stays intact, ended over 0.1 eV lower for 8 of 129 structures and as much higher for 1 (by at most 1.2 eV, or 11% of that one's binding against free atoms). It found 6 forms that the first hadn't, and missed 3. With a denser mesh (and a metal one layer thicker) or a wider sheet, the binding per atom of 12 clusters of four against free atoms moved by at most 0.09 eV (2%). Heaped less flat moved by at most 0.11 eV (10% of its mean size), but for one case whose new search missed the lowest heap, by 2.0 eV."], "members": [{"member": "2 atoms", "note": "Its own record lists doubts.", "r²SCAN+rVV10": 0.19, "PBEsol": 0.03, "rev-vdW-DF2": 0.11, "HSE06+D3(BJ)": 0.07}, {"member": "3 atoms", "note": "Its flat form's atoms differ in height by 1.2 Å, so that form isn't a level layer. Its own record lists doubts.", "r²SCAN+rVV10": -0.08, "PBEsol": -0.11, "rev-vdW-DF2": -0.08}, {"member": "4 atoms", "note": "Its flat form's atoms differ in height by 0.9 Å, so that form isn't a level layer. Its own record lists doubts.", "r²SCAN+rVV10": 0.18, "PBEsol": 0.14, "rev-vdW-DF2": 0.02, "HSE06+D3(BJ)": 0.06}, {"member": "5 atoms", "note": "Its flat form's atoms differ in height by 0.9 Å, so that form isn't a level layer. Its own record lists doubts.", "r²SCAN+rVV10": -0.58, "PBEsol": -0.54, "rev-vdW-DF2": -0.23}], "agreement": {"margin": 0.05, "all methods": {"on_each_member's_sign": {"agree": 2, "disagree": 0, "too_close_to_tell": 2}, "on_each_pair's_order": {"agree": 5, "disagree": 1}}, "PBEsol against r²SCAN+rVV10": {"on_each_member's_sign": {"agree": 3, "disagree": 0, "too_close_to_tell": 1}, "on_each_pair's_order": {"agree": 5, "disagree": 0, "too_close_to_tell": 1}, "mean_difference": -0.0475, "mean_absolute_difference_as_percent_of_the_mean_size": 26.2, "mean_absolute_difference_in_changes_between_members_as_percent_of_their_mean_size": 23.7}, "rev-vdW-DF2 against r²SCAN+rVV10": {"on_each_member's_sign": {"agree": 3, "disagree": 0, "too_close_to_tell": 1}, "on_each_pair's_order": {"agree": 5, "disagree": 0, "too_close_to_tell": 1}, "mean_difference": 0.0275, "mean_absolute_difference_as_percent_of_the_mean_size": 57.3, "mean_absolute_difference_in_changes_between_members_as_percent_of_their_mean_size": 62.6}, "HSE06+D3(BJ) against r²SCAN+rVV10": {"on_each_member's_sign": {"agree": 2, "disagree": 0}, "on_each_pair's_order": {"agree": 0, "disagree": 0, "too_close_to_tell": 1}, "mean_difference": -0.12, "mean_absolute_difference_as_percent_of_the_mean_size": 64.9, "mean_absolute_difference_in_changes_between_members_as_percent_of_their_mean_size": null}}}, {"quantity": "binding of the last atom, against a lone adatom, in eV", "methods_and_checks": ["Slab DFT in our DFT code, on the lowest flat and heaped clusters that a search with learned potentials and DFT found. Each semilocal method relaxed those, and any hybrid's or VASP's values are single points. A positive binding is a gain. One that breaks or much stretches a bond of the slab counts as reacted, and is used only where no other was found, or where most clusters react. A cluster is heaped if an atom sits on top of others, or stands over 1.2 Å above one and clearly further from the slab, so an upright one counts. Any other is called flat, and can be tilted, puckered or even three-dimensional. Either may be a saddle. This method missed our own marks against measurements. In r²SCAN+rVV10, dimers' binding on metals had a median error of 47% (0.09 eV; always guessing the measured median gives 34%), too strong in 6 of 14, with the right sign in 10 of 11 changes over 0.1 eV. Lone atoms' binding, nearly all on metals, had a median error of 26% (0.53 eV; always guessing the measured median gives 15%), too strong in 21 of 26, with the right sign in 48 of 62 changes over 0.1 eV. Whether the flat cluster of six is the lower gave the observed wetting in 50 of 59 pairs, and wrongly said 'wets' in 9 and 'does not wet' in 0, while guessing that metals alone are wetted gets 50. No nitride, silica or passivated face was among these. The search can miss a form's lowest cluster, and the slab, its mesh or a sheet's cell can be too small. A search of twice the effort from another seed, on 25 random pairs whose surface mostly stays intact, ended over 0.1 eV lower for 8 of 129 structures and as much higher for 1 (by at most 1.2 eV, or 11% of that one's binding against free atoms). It found 6 forms that the first hadn't, and missed 3. With a denser mesh (and a metal one layer thicker) or a wider sheet, the binding per atom of 12 clusters of four against free atoms moved by at most 0.09 eV (2%). Heaped less flat moved by at most 0.11 eV (10% of its mean size), but for one case whose new search missed the lowest heap, by 2.0 eV."], "members": [{"member": "2 atoms", "note": "Its own record lists doubts.", "r²SCAN+rVV10": 1.99, "PBEsol": 1.93, "rev-vdW-DF2": 2.06, "HSE06+D3(BJ)": 1.95}, {"member": "3 atoms", "note": "Its flat form's atoms differ in height by 1.2 Å, so that form isn't a level layer. Its own record lists doubts.", "r²SCAN+rVV10": 1.25, "PBEsol": 1.22, "rev-vdW-DF2": 1.18}, {"member": "4 atoms", "note": "Its flat form's atoms differ in height by 0.9 Å, so that form isn't a level layer. Its own record lists doubts.", "r²SCAN+rVV10": 1.85, "PBEsol": 1.89, "rev-vdW-DF2": 1.79}, {"member": "5 atoms", "note": "Its flat form's atoms differ in height by 0.9 Å, so that form isn't a level layer. Its own record lists doubts.", "r²SCAN+rVV10": 1.6, "PBEsol": 1.59, "rev-vdW-DF2": 1.41}, {"member": "6 atoms", "note": "Its own record lists doubts.", "r²SCAN+rVV10": 1.93, "PBEsol": 2.02, "rev-vdW-DF2": 2.01}], "agreement": {"margin": 0.05, "all methods": {"on_each_member's_sign": {"agree": 5, "disagree": 0}, "on_each_pair's_order": {"agree": 8, "disagree": 1, "too_close_to_tell": 1}}, "PBEsol against r²SCAN+rVV10": {"on_each_member's_sign": {"agree": 5, "disagree": 0}, "on_each_pair's_order": {"agree": 8, "disagree": 1, "too_close_to_tell": 1}, "mean_difference": 0.006, "mean_absolute_difference_as_percent_of_the_mean_size": 2.7, "mean_absolute_difference_in_changes_between_members_as_percent_of_their_mean_size": 20.4}, "rev-vdW-DF2 against r²SCAN+rVV10": {"on_each_member's_sign": {"agree": 5, "disagree": 0}, "on_each_pair's_order": {"agree": 9, "disagree": 0, "too_close_to_tell": 1}, "mean_difference": -0.034, "mean_absolute_difference_as_percent_of_the_mean_size": 5.5, "mean_absolute_difference_in_changes_between_members_as_percent_of_their_mean_size": 37.6}}}, {"quantity": "energy per atom over the bulk metal, in eV", "methods_and_checks": ["Slab DFT in our DFT code, on the lowest flat and heaped clusters that a search with learned potentials and DFT found. Each semilocal method relaxed those, and any hybrid's or VASP's values are single points. A positive binding is a gain. One that breaks or much stretches a bond of the slab counts as reacted, and is used only where no other was found, or where most clusters react. A cluster is heaped if an atom sits on top of others, or stands over 1.2 Å above one and clearly further from the slab, so an upright one counts. Any other is called flat, and can be tilted, puckered or even three-dimensional. Either may be a saddle. This method missed our own marks against measurements. In r²SCAN+rVV10, dimers' binding on metals had a median error of 47% (0.09 eV; always guessing the measured median gives 34%), too strong in 6 of 14, with the right sign in 10 of 11 changes over 0.1 eV. Lone atoms' binding, nearly all on metals, had a median error of 26% (0.53 eV; always guessing the measured median gives 15%), too strong in 21 of 26, with the right sign in 48 of 62 changes over 0.1 eV. Whether the flat cluster of six is the lower gave the observed wetting in 50 of 59 pairs, and wrongly said 'wets' in 9 and 'does not wet' in 0, while guessing that metals alone are wetted gets 50. No nitride, silica or passivated face was among these. The search can miss a form's lowest cluster, and the slab, its mesh or a sheet's cell can be too small. A search of twice the effort from another seed, on 25 random pairs whose surface mostly stays intact, ended over 0.1 eV lower for 8 of 129 structures and as much higher for 1 (by at most 1.2 eV, or 11% of that one's binding against free atoms). It found 6 forms that the first hadn't, and missed 3. With a denser mesh (and a metal one layer thicker) or a wider sheet, the binding per atom of 12 clusters of four against free atoms moved by at most 0.09 eV (2%). Heaped less flat moved by at most 0.11 eV (10% of its mean size), but for one case whose new search missed the lowest heap, by 2.0 eV."], "members": [{"member": "2 atoms", "note": "Its own record lists doubts.", "r²SCAN+rVV10": 2.08, "PBEsol": 2.05, "rev-vdW-DF2": 1.79}, {"member": "3 atoms", "note": "Its flat form's atoms differ in height by 1.2 Å, so that form isn't a level layer. Its own record lists doubts.", "r²SCAN+rVV10": 1.99, "PBEsol": 1.97, "rev-vdW-DF2": 1.74}, {"member": "4 atoms", "note": "Its flat form's atoms differ in height by 0.9 Å, so that form isn't a level layer. Its own record lists doubts.", "r²SCAN+rVV10": 1.8, "PBEsol": 1.76, "rev-vdW-DF2": 1.56}, {"member": "5 atoms", "note": "Its flat form's atoms differ in height by 0.9 Å, so that form isn't a level layer. Its own record lists doubts.", "r²SCAN+rVV10": 1.73, "PBEsol": 1.69, "rev-vdW-DF2": 1.53}, {"member": "6 atoms", "note": "Its own record lists doubts.", "r²SCAN+rVV10": 1.63, "PBEsol": 1.58, "rev-vdW-DF2": 1.41}], "agreement": {"margin": 0.04, "all methods": {"on_each_member's_sign": {"agree": 5, "disagree": 0}, "on_each_pair's_order": {"agree": 9, "disagree": 0, "too_close_to_tell": 1}}, "PBEsol against r²SCAN+rVV10": {"on_each_member's_sign": {"agree": 5, "disagree": 0}, "on_each_pair's_order": {"agree": 10, "disagree": 0}, "mean_difference": -0.036, "mean_absolute_difference_as_percent_of_the_mean_size": 2.0, "mean_absolute_difference_in_changes_between_members_as_percent_of_their_mean_size": 6.0}, "rev-vdW-DF2 against r²SCAN+rVV10": {"on_each_member's_sign": {"agree": 5, "disagree": 0}, "on_each_pair's_order": {"agree": 9, "disagree": 0, "too_close_to_tell": 1}, "mean_difference": -0.24, "mean_absolute_difference_as_percent_of_the_mean_size": 13.0, "mean_absolute_difference_in_changes_between_members_as_percent_of_their_mean_size": 18.1}}}]}